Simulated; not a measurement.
{"formula": "Fr2AgBr5", "space_group": "I4mm", "property": "effective masses", "method": {"name": "r²SCAN+rVV10 without spin–orbit coupling or phonons, as the bare bands' conductivity masses, averaged over each edge's carriers at 300 K", "program": "The DFT code and BoltzTraP2 26.3.1", "known_error": "We have no test on bands as narrow as its electrons', whose masses depend strongly on the functional, and whose real carriers often hop as small polarons, while in our tests the holes' masses of nine semiconductors were 13% off HSE06's."}, "notes": ["A carrier's mass is the harmonic mean over directions.", "The distance to the next band is the least at one k-point, among the states within 0.1 eV of the edge.", "Spin–orbit coupling on its heavy atoms can change the masses markedly.", "Coordinates of k are in the reciprocal axes of the conventional cell.", "The remaining notes are on the crystal's structure and ground state.", "Nearly all the compounds of Fr from which the hull is built are copies of like elements' compounds, so a missing competing phase is likelier than usual.", "With spin–orbit coupling a gap in r²SCAN+rVV10 is usually too narrow, so it needn't be nearer the real one than the gap without."], "caution": "The crystal's structure or ground state is in some doubt; see the notes after the results.", "structure": {"cell": {"a": 7.694, "c": 10.308}, "sites": [["Fr", "4b", 0, 0.5, 0], ["Ag", "2a", 0, 0, 0.2248], ["Br", "2a", 0, 0, 0.9365], ["Br", "8c", 0.2299, 0.2299, 0.2525]], "relaxed_in": "r²SCAN+rVV10", "starting_structure": "a guess, made by putting other elements into another crystal's structure, with its cell estimated from like compounds, by learned potentials and a fit to DFT's volumes"}, "values": {"electron_mass_mₑ": 4.3, "electron_masses_by_direction_mₑ": {"in the ab plane": 2.9, "along c": 48}, "electron_density_of_states_mass_mₑ": 6.7, "effective_density_of_conduction_states_at_300_K_per_cm3": 4.4e+20, "conduction_bottom_at": "zone-boundary point k = (0.5, 0.5, 0.5)", "distance_to_the_next_conduction_band_eV": 3.59, "hole_mass_mₑ": 2.2, "hole_masses_by_direction_mₑ": {"in the ab plane": 2.3, "along c": 1.9}, "hole_density_of_states_mass_mₑ": 5.1, "effective_density_of_valence_states_at_300_K_per_cm3": 2.9e+20, "valence_top_at": "Γ", "distance_to_the_next_valence_band_eV": 0.07}, "ground_state": {"method": "r²SCAN+rVV10", "program": "dft", "energy_above_hull_meV_per_atom": 65, "magnetic_order": "none"}, "notes_on_the_results": {"notes": ["The remaining notes are on the crystal's structure and ground state.", "At its size, the gap in r²SCAN+rVV10 is typically 20 to 40% too narrow, by our tests, and can be under half the real one."]}, "run_times": {"this_property": ["r²SCAN+rVV10 single point with band energies, 3 runs (8 atoms, 75 k-points): from 17 s (bands at 14 k-points) to 28 s (bands at 27 k-points) on 4 vCPUs (AMD EPYC), summing to 66 s.", "r²SCAN+rVV10 single point with band energies, 4 runs (8 atoms, 75 k-points): from 17 s (bands at 163 k-points) to 41 s (bands at 320 k-points) on 16 vCPUs, summing to 1.9 min.", "BoltzTraP2, band interpolation and Boltzmann transport (8 atoms, 5 bands, 420 irreducible k-points): 12 s on 4 vCPUs (AMD EPYC).", "Together these used 36 vCPU-minutes."]}}